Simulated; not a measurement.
{"material": "P6₃/mmc MoTe₂(0001) on C2/m Sc₂Si₂O₇(010)", "family": "junctions of semiconductors and insulators", "design": {"substrate": "Sc2Si2O7", "film": "MoTe2", "fit": 1}, "method": "One abrupt interface between two stoichiometric slabs in vacuum, at 0 K, with the film strained to the substrate. Indices are on the axes of each space group's standard setting. Each crystal was relaxed beforehand in r²SCAN+rVV10 in VASP. The learned potential PET-MAD ranked its faces and endings, and with D3 chose the arrangement, and but for magnetic metals and some other magnets set the film's thinning and inner displacements and each slab's far face, which DFT holds as they are. r²SCAN+rVV10 in our DFT code (PAW, 480 eV, dipole correction) relaxed up to 6 Å on each side of the interface, and the same atoms of each slab alone, for up to three pairs of endings. The values are those of the pair with the highest work of separation less the cost of its two cuts, which is the potential's less what the bare slabs gain in DFT. Band edges are those of the unstrained bulk crystals in HSE06, plus any spin–orbit shift from r²SCAN in VASP, lined up by the atoms' potentials in each slab's middle, and followed to the interface along any field there.", "check_against_measurements": {"summary": "The valence offsets were compared with published measurements on 103 pairs, whatever face was measured, and the conduction offsets on 40, many of them derived from measured gaps. They were 0.91 and 0.93 eV off (root mean square). Half of the valence offsets were within 0.38 eV, but 19 missed by over 1 eV, and the worst by 3.9 eV. Sorted afterwards, those with a face that is said to be made neutral by a partly filled plane, or with a warning of a field, did no better than predicting no change, and those with a gap of over 6 eV were about 1.2 eV off. The work and the dipole are unchecked. About a fifth of the library was added after this comparison: most of its magnets, ordered alloys and semimetals, every crystal of over 24 atoms, and those with Pr, Nd or a noble gas.", "properties": {"valence offset": {"bar": "missed, with a mean error in a change of 0.92 eV, against a bar of 0.35 and 1.76 for predicting no change", "least_change_taken_as_resolved": "0.95 eV"}, "conduction offset": {"bar": "missed, with a mean error in a change of 0.70 eV, against a bar of 0.35 and 1.42 for predicting no change", "least_change_taken_as_resolved": "0.95 eV"}}}, "warnings": ["Nothing tests how far the two crystals would react in time, or whether this interface could be grown. Other faces, endings or oxygen contents can give very different values."], "substrate": {"formula": "Sc2Si2O7", "space_group": "C2/m", "lattice_lengths_A": [6.513, 8.496, 4.681], "face": "(010)", "cells_in_the_ending": 1, "outer_planes_before_relaxing": "ScO₂, Si₂O₃ at 1.6 Å, ScO₂ at 3.1 Å", "on_the_relaxed_bare_face": "each element's outermost atom lies at a depth of 0.0 Å for O, 0.1 Å for Sc and 1.3 Å for Si", "hse06_gap_eV": 6.39, "r2scan_rvv10_gap_without_spin_orbit_coupling_eV": 4.94, "spin_orbit_coupling_included": false, "bare_ionisation_energy_eV": 7.29, "bare_electron_affinity_eV": 0.9}, "film": {"formula": "MoTe2", "space_group": "P6_3/mmc", "lattice_lengths_A": [3.546, 3.546, 14.239], "face": "(0001)", "cells_in_the_ending": 1, "outer_planes_before_relaxing": "Te, Mo at 1.8 Å", "on_the_relaxed_bare_face": "each element's outermost atom lies at a depth of 0.0 Å for Te and 1.8 Å for Mo", "note": "The lattice lengths are the unstrained crystal's, and the bare levels the strained film's.", "hse06_gap_eV": 1.21, "r2scan_rvv10_gap_without_spin_orbit_coupling_eV": 0.9, "spin_orbit_coupling_included": true, "bare_ionisation_energy_eV": 5.17, "bare_electron_affinity_eV": 3.96}, "fit": "8 cells of MoTe₂(0001) on 3 of Sc₂Si₂O₇(010), with [11-20] along [101], in 89.2 Å² and 261 atoms; the film is strained by +4.3% and −1.8% in the plane and −0.8% along its normal", "values": {"valence_offset_eV": 2.05, "conduction_offset_eV": -3.12, "work_of_separation_J_per_m2": 0.44, "shortest_distance_across_A": 3.05, "interface_dipole_eV": -0.07, "alignment": "straddling (type I), with the lower conduction edge in MoTe₂ and the higher valence edge in MoTe₂"}, "standard_errors": {}, "definitions": {"valence_offset_eV": "The film's valence edge less the substrate's.", "conduction_offset_eV": "The film's conduction edge less the substrate's.", "work_of_separation_J_per_m2": "The energy to part the interface into two relaxed slabs, with the film still strained.", "shortest_distance_across_A": "The shortest distance between an atom of the substrate and one of the film.", "interface_dipole_eV": "How far joining raises the film's levels against the substrate's, from where a common vacuum level puts them."}, "search": ["the learned potential PET-MAD, with D3's dispersion, relaxed 32 placings, and has a work of separation of 0.47 J/m² for this one", "Sc₂Si₂O₇ ends, before relaxing and in one cell of its face, in ScO₂, Si₂O₃ at 1.6 Å, ScO₂ at 3.1 Å", "MoTe₂ ends, before relaxing and in one cell of its face, in Te, Mo at 1.8 Å"], "other_endings": [], "bonding": "shortest distance across 3.05 Å (Te–Sc, the film's atom first); contacts within 1.17 times their covalent radii and 0.7 Å of both atoms' shortest: Te–Sc 4.5 per nm² at 3.05–3.42 Å", "structure": {"cell_A": [[3.248, 6.353, 0.0], [-10.795, 6.353, 0.0], [0.0, 0.0, 60.48]], "symbols": "Sc O O Si Si O O O O O Sc Sc O O Si Si O O O O O Sc Sc O O Si Si O O O O O Sc Sc O O Si Si O O O O O Sc Sc O O Si Si O O O O O Sc Sc O O Si Si O O O O O Sc Sc O O Si Si O O O O O Sc Sc O O Si Si O O O O O Sc Sc O O Si Si O O O O O Sc Sc O O Si Si O O O O O Sc Sc O O Si Si O O O O O Sc Sc O O Si Si O O O O O Sc Sc O O Si Si O O O O O Sc Sc O O Si Si O O O O O Sc Sc O O Si Si O O O O O Sc Te Mo Te Te Mo Te Te Mo Te Te Mo Te Te Mo Te Te Mo Te Te Mo Te Te Mo Te Te Mo Te Te Mo Te Te Mo Te Te Mo Te Te Mo Te Te Mo Te Te Mo Te Te Mo Te Te Mo Te Te Mo Te Te Mo Te Te Mo Te Te Mo Te Te Mo Te Te Mo Te Te Mo Te Te Mo Te Te Mo Te Te Mo Te Te Mo Te Te Mo Te Te Mo Te Te Mo Te Te Mo Te", "substrate_atoms": 165, "positions_from_the_learned_potential_A": [[-6.83, 9.53, 6.65], [-5.4, 8.11, 6.57], [-6.83, 4.6, 6.57], [-7.67, 4.95, 7.89], [-4.56, 7.75, 7.89], [-3.77, 6.35, 7.76], [-5.71, 10.28, 8.1], [-3.27, 8.78, 8.1], [-6.77, 4.91, 9.27], [-5.46, 7.79, 9.27], [-6.83, 9.53, 9.68], [-6.11, 6.35, 10.61], [-6.18, 11.03, 10.92], [-2.8, 8.03, 10.92], [-3.74, 8.11, 12.25], [-5.24, 10.95, 12.25], [-4.49, 9.53, 12.25], [-4.96, 7.03, 12.25], [-7.27, 5.68, 12.25], [-2.81, 8.03, 13.59], [-6.17, 11.03, 13.59], [-6.11, 6.35, 13.87], [-6.83, 9.53, 14.88], [-5.45, 7.85, 15.16], [-6.78, 4.85, 15.16], [-7.7, 4.93, 16.5], [-4.52, 7.78, 16.5], [-3.77, 6.35, 16.5], [-5.68, 10.2, 16.5], [-3.3, 8.86, 16.5], [-6.78, 4.85, 17.84], [-5.45, 7.85, 17.84], [-6.83, 9.53, 18.12], [-6.11, 6.35, 19.13], [-6.17, 11.03, 19.4], [-2.81, 8.03, 19.4], [-3.74, 8.11, 20.74], [-5.24, 10.95, 20.74], [-4.49, 9.53, 20.74], [-4.96, 7.03, 20.74], [-7.27, 5.68, 20.74], [-2.8, 8.03, 22.07], [-6.18, 11.03, 22.07], [-6.12, 6.36, 22.39], [-6.83, 9.53, 23.33], [-5.46, 7.81, 23.7], [-6.77, 4.93, 23.74], [-7.67, 4.95, 25.12], [-4.56, 7.75, 25.07], [-3.78, 6.35, 25.19], [-5.7, 10.28, 24.92], [-3.28, 8.78, 24.9], [-6.81, 4.6, 26.44], [-5.42, 8.05, 26.4], [-6.82, 9.52, 26.39], [-0.72, 3.18, 6.65], [0.71, 1.76, 6.57], [-8.26, 10.95, 6.57], [1.69, 4.95, 7.89], [-9.24, 7.75, 7.89], [-8.45, 6.35, 7.76], [0.4, 3.93, 8.1], [-7.95, 8.78, 8.1], [-8.2, 11.27, 9.27], [0.65, 1.44, 9.27], [-0.72, 3.18, 9.68], [-0.0, 0.0, 10.61], [-0.07, 4.68, 10.92], [-7.48, 8.03, 10.92], [-8.42, 8.11, 12.25], [0.87, 4.6, 12.25], [1.62, 3.18, 12.25], [-9.64, 7.03, 12.25], [2.09, 5.68, 12.25], [-7.49, 8.03, 13.59], [-0.05, 4.68, 13.59], [-7.55, 12.71, 13.87], [-0.72, 3.18, 14.88], [0.66, 1.5, 15.16], [-8.21, 11.2, 15.16], [1.66, 4.93, 16.5], [-9.2, 7.78, 16.5], [-8.45, 6.35, 16.5], [0.44, 3.85, 16.5], [-7.99, 8.86, 16.5], [-8.21, 11.2, 17.84], [0.66, 1.5, 17.84], [-0.72, 3.18, 18.12], [-7.55, 12.71, 19.13], [-0.05, 4.68, 19.4], [-7.49, 8.03, 19.4], [-8.42, 8.11, 20.74], [0.87, 4.6, 20.74], [1.62, 3.18, 20.74], [-9.64, 7.03, 20.74], [2.09, 5.68, 20.74], [-7.49, 8.03, 22.08], [-0.06, 4.68, 22.07], [-7.54, 12.7, 22.39], [-0.7, 3.17, 23.32], [0.66, 1.43, 23.74], [-8.2, 11.25, 23.71], [1.7, 4.95, 25.08], [-9.23, 7.75, 25.11], [-8.46, 6.35, 25.3], [0.41, 3.93, 24.9], [-7.95, 8.78, 24.92], [-8.23, 10.99, 26.4], [0.7, 1.76, 26.43], [-0.73, 3.19, 26.36], [-2.15, 9.53, 6.65], [-0.72, 8.11, 6.57], [-2.15, 4.6, 6.57], [-2.99, 4.95, 7.89], [0.12, 7.75, 7.89], [0.91, 6.35, 7.76], [-4.28, 3.93, 8.1], [-1.84, 2.42, 8.1], [-2.09, 4.91, 9.27], [-0.78, 7.79, 9.27], [-5.4, 3.18, 9.68], [-1.43, 6.35, 10.61], [-4.75, 4.68, 10.92], [-1.37, 1.67, 10.92], [-2.31, 1.75, 12.25], [-3.81, 4.6, 12.25], [-3.06, 3.18, 12.25], [-0.28, 7.03, 12.25], [-2.59, 5.68, 12.25], [-1.38, 1.67, 13.59], [-4.74, 4.68, 13.59], [-1.43, 6.35, 13.87], [-5.4, 3.18, 14.88], [-0.77, 7.85, 15.16], [-2.1, 4.85, 15.16], [-3.02, 4.93, 16.5], [0.16, 7.78, 16.5], [0.91, 6.35, 16.5], [-4.24, 3.85, 16.5], [-1.87, 2.5, 16.5], [-2.1, 4.85, 17.84], [-0.77, 7.85, 17.84], [-5.4, 3.18, 18.12], [-1.43, 6.35, 19.13], [-4.74, 4.68, 19.4], [-1.38, 1.67, 19.4], [-2.31, 1.75, 20.74], [-3.81, 4.6, 20.74], [-3.06, 3.18, 20.74], [-0.28, 7.03, 20.74], [-2.59, 5.68, 20.74], [-1.36, 1.67, 22.07], [-4.75, 4.68, 22.07], [-1.43, 6.35, 22.38], [-2.16, 9.53, 23.32], [-0.78, 7.79, 23.71], [-2.08, 4.9, 23.71], [-2.99, 4.95, 25.07], [0.13, 7.75, 25.08], [0.92, 6.36, 25.22], [-4.27, 3.92, 24.89], [-1.84, 2.43, 24.89], [-2.16, 4.64, 26.41], [-0.71, 8.07, 26.41], [-2.13, 9.52, 26.36], [-6.84, 8.5, 53.91], [-6.74, 6.4, 52.14], [-6.84, 8.5, 50.36], [-6.74, 6.42, 46.95], [-6.85, 8.52, 45.17], [-6.74, 6.42, 43.38], [-6.85, 8.52, 39.88], [-6.74, 6.42, 38.1], [-6.85, 8.52, 36.32], [-6.72, 6.47, 32.85], [-6.82, 8.56, 31.09], [-6.75, 6.5, 29.26], [-4.95, 5.33, 53.91], [-4.85, 3.23, 52.14], [-4.95, 5.33, 50.36], [-4.85, 3.25, 46.95], [-4.96, 5.35, 45.17], [-4.85, 3.25, 43.38], [-4.96, 5.34, 39.88], [-4.86, 3.24, 38.1], [-4.96, 5.34, 36.32], [-4.82, 3.31, 32.8], [-4.95, 5.47, 31.04], [-4.82, 3.34, 29.33], [-8.46, 5.33, 53.91], [-5.11, 9.58, 52.14], [-8.46, 5.33, 50.36], [-5.12, 9.6, 46.95], [-8.47, 5.35, 45.17], [-5.12, 9.6, 43.38], [-8.47, 5.34, 39.88], [-5.12, 9.59, 38.1], [-8.47, 5.34, 36.32], [-5.09, 9.65, 32.85], [-8.46, 5.41, 31.07], [-5.13, 9.68, 29.29], [-3.33, 8.5, 53.91], [-3.23, 6.4, 52.14], [-3.33, 8.5, 50.36], [-3.23, 6.42, 46.95], [-3.33, 8.52, 45.17], [-3.23, 6.42, 43.38], [-3.34, 8.52, 39.88], [-3.23, 6.42, 38.1], [-3.34, 8.52, 36.32], [-3.2, 6.5, 32.81], [-3.33, 8.59, 31.04], [-3.21, 6.51, 29.23], [-1.44, 5.33, 53.91], [-1.34, 3.23, 52.14], [-1.44, 5.33, 50.36], [-1.34, 3.25, 46.95], [-1.45, 5.35, 45.17], [-1.34, 3.25, 43.38], [-1.45, 5.34, 39.88], [-1.35, 3.24, 38.1], [-1.45, 5.34, 36.32], [-1.32, 3.28, 32.8], [-1.44, 5.42, 31.02], [-1.29, 3.26, 29.35], [0.44, 2.15, 53.91], [-10.25, 6.4, 52.14], [0.44, 2.15, 50.36], [-10.25, 6.42, 46.95], [0.44, 2.17, 45.17], [-10.25, 6.42, 43.38], [0.44, 2.16, 39.88], [-10.25, 6.42, 38.1], [0.44, 2.16, 36.32], [-10.25, 6.44, 32.86], [0.49, 2.15, 31.07], [-10.24, 6.43, 29.27], [-3.07, 2.15, 53.91], [0.29, 6.4, 52.14], [-3.07, 2.15, 50.36], [0.28, 6.42, 46.95], [-3.07, 2.17, 45.17], [0.28, 6.42, 43.38], [-3.08, 2.16, 39.88], [0.28, 6.42, 38.1], [-3.07, 2.16, 36.32], [0.29, 6.44, 32.82], [-3.05, 2.15, 31.03], [0.31, 6.43, 29.23], [2.07, 5.33, 53.91], [-8.62, 9.58, 52.14], [2.07, 5.33, 50.36], [-8.63, 9.6, 46.95], [2.06, 5.35, 45.17], [-8.63, 9.6, 43.38], [2.06, 5.34, 39.88], [-8.63, 9.59, 38.1], [2.06, 5.34, 36.32], [-8.61, 9.62, 32.86], [2.08, 5.36, 31.06], [-8.6, 9.61, 29.3]], "relaxed_positions_A": [[-6.83, 9.53, 6.65], [-5.4, 8.11, 6.57], [-6.83, 4.6, 6.57], [-7.67, 4.95, 7.89], [-4.56, 7.75, 7.89], [-3.77, 6.35, 7.76], [-5.71, 10.28, 8.1], [-3.27, 8.78, 8.1], [-6.77, 4.91, 9.27], [-5.46, 7.79, 9.27], [-6.83, 9.53, 9.68], [-6.11, 6.35, 10.61], [-6.18, 11.03, 10.92], [-2.8, 8.03, 10.92], [-3.74, 8.11, 12.25], [-5.24, 10.95, 12.25], [-4.49, 9.53, 12.25], [-4.96, 7.03, 12.25], [-7.27, 5.68, 12.25], [-2.81, 8.03, 13.59], [-6.17, 11.03, 13.59], [-6.11, 6.35, 13.87], [-6.83, 9.53, 14.88], [-5.45, 7.85, 15.16], [-6.78, 4.85, 15.16], [-7.7, 4.93, 16.5], [-4.52, 7.78, 16.5], [-3.77, 6.35, 16.5], [-5.68, 10.2, 16.5], [-3.3, 8.86, 16.5], [-6.78, 4.85, 17.84], [-5.45, 7.85, 17.84], [-6.83, 9.53, 18.12], [-6.11, 6.35, 19.13], [-6.17, 11.03, 19.4], [-2.81, 8.03, 19.4], [-3.74, 8.11, 20.74], [-5.24, 10.95, 20.74], [-4.49, 9.53, 20.74], [-4.96, 7.03, 20.74], [-7.27, 5.68, 20.74], [-2.8, 8.02, 22.07], [-6.18, 11.03, 22.08], [-6.12, 6.36, 22.39], [-6.83, 9.53, 23.33], [-5.46, 7.82, 23.7], [-6.78, 4.93, 23.74], [-7.67, 4.96, 25.12], [-4.57, 7.76, 25.08], [-3.79, 6.35, 25.18], [-5.7, 10.28, 24.93], [-3.28, 8.78, 24.9], [-6.81, 4.61, 26.44], [-5.42, 8.07, 26.41], [-6.83, 9.54, 26.39], [-0.72, 3.18, 6.65], [0.71, 1.76, 6.57], [-8.26, 10.95, 6.57], [1.69, 4.95, 7.89], [-9.24, 7.75, 7.89], [-8.45, 6.35, 7.76], [0.4, 3.93, 8.1], [-7.95, 8.78, 8.1], [-8.2, 11.27, 9.27], [0.65, 1.44, 9.27], [-0.72, 3.18, 9.68], [-0.0, 0.0, 10.61], [-0.07, 4.68, 10.92], [-7.48, 8.03, 10.92], [-8.42, 8.11, 12.25], [0.87, 4.6, 12.25], [1.62, 3.18, 12.25], [-9.64, 7.03, 12.25], [2.09, 5.68, 12.25], [-7.49, 8.03, 13.59], [-0.05, 4.68, 13.59], [-7.55, 12.71, 13.87], [-0.72, 3.18, 14.88], [0.66, 1.5, 15.16], [-8.21, 11.2, 15.16], [1.66, 4.93, 16.5], [-9.2, 7.78, 16.5], [-8.45, 6.35, 16.5], [0.44, 3.85, 16.5], [-7.99, 8.86, 16.5], [-8.21, 11.2, 17.84], [0.66, 1.5, 17.84], [-0.72, 3.18, 18.12], [-7.55, 12.71, 19.13], [-0.05, 4.68, 19.4], [-7.49, 8.03, 19.4], [-8.42, 8.11, 20.74], [0.87, 4.6, 20.74], [1.62, 3.18, 20.74], [-9.64, 7.03, 20.74], [2.09, 5.68, 20.74], [-7.48, 8.03, 22.08], [-0.07, 4.68, 22.07], [-7.54, 12.71, 22.39], [-0.7, 3.18, 23.31], [0.66, 1.43, 23.74], [-8.2, 11.25, 23.7], [1.7, 4.96, 25.07], [-9.24, 7.76, 25.12], [-8.46, 6.36, 25.3], [0.41, 3.93, 24.9], [-7.96, 8.79, 24.93], [-8.23, 11.01, 26.4], [0.69, 1.76, 26.44], [-0.74, 3.2, 26.35], [-2.15, 9.53, 6.65], [-0.72, 8.11, 6.57], [-2.15, 4.6, 6.57], [-2.99, 4.95, 7.89], [0.12, 7.75, 7.89], [0.91, 6.35, 7.76], [-4.28, 3.93, 8.1], [-1.84, 2.42, 8.1], [-2.09, 4.91, 9.27], [-0.78, 7.79, 9.27], [-5.4, 3.18, 9.68], [-1.43, 6.35, 10.61], [-4.75, 4.68, 10.92], [-1.37, 1.67, 10.92], [-2.31, 1.75, 12.25], [-3.81, 4.6, 12.25], [-3.06, 3.18, 12.25], [-0.28, 7.03, 12.25], [-2.59, 5.68, 12.25], [-1.38, 1.67, 13.59], [-4.74, 4.68, 13.59], [-1.43, 6.35, 13.87], [-5.4, 3.18, 14.88], [-0.77, 7.85, 15.16], [-2.1, 4.85, 15.16], [-3.02, 4.93, 16.5], [0.16, 7.78, 16.5], [0.91, 6.35, 16.5], [-4.24, 3.85, 16.5], [-1.87, 2.5, 16.5], [-2.1, 4.85, 17.84], [-0.77, 7.85, 17.84], [-5.4, 3.18, 18.12], [-1.43, 6.35, 19.13], [-4.74, 4.68, 19.4], [-1.38, 1.67, 19.4], [-2.31, 1.75, 20.74], [-3.81, 4.6, 20.74], [-3.06, 3.18, 20.74], [-0.28, 7.03, 20.74], [-2.59, 5.68, 20.74], [-1.36, 1.67, 22.07], [-4.75, 4.68, 22.07], [-1.43, 6.36, 22.38], [-2.16, 9.53, 23.32], [-0.78, 7.81, 23.7], [-2.09, 4.91, 23.7], [-3.0, 4.96, 25.07], [0.13, 7.76, 25.07], [0.92, 6.36, 25.18], [-4.27, 3.92, 24.89], [-1.85, 2.45, 24.89], [-2.16, 4.64, 26.41], [-0.71, 8.08, 26.41], [-2.13, 9.52, 26.35], [-6.85, 8.49, 53.95], [-6.74, 6.39, 52.17], [-6.85, 8.49, 50.4], [-6.75, 6.41, 46.98], [-6.85, 8.51, 45.2], [-6.75, 6.41, 43.42], [-6.86, 8.5, 39.92], [-6.75, 6.4, 38.13], [-6.86, 8.5, 36.35], [-6.7, 6.43, 32.89], [-6.82, 8.52, 31.13], [-6.74, 6.46, 29.3], [-4.96, 5.31, 53.95], [-4.86, 3.21, 52.17], [-4.96, 5.31, 50.4], [-4.86, 3.23, 46.98], [-4.97, 5.33, 45.2], [-4.86, 3.23, 43.42], [-4.97, 5.32, 39.92], [-4.87, 3.23, 38.13], [-4.97, 5.33, 36.35], [-4.82, 3.26, 32.82], [-4.93, 5.41, 31.07], [-4.83, 3.28, 29.36], [-8.47, 5.31, 53.95], [-5.12, 9.57, 52.17], [-8.47, 5.31, 50.4], [-5.13, 9.58, 46.98], [-8.48, 5.33, 45.2], [-5.13, 9.58, 43.42], [-8.48, 5.32, 39.92], [-5.13, 9.58, 38.13], [-8.48, 5.33, 36.35], [-5.08, 9.61, 32.88], [-8.44, 5.37, 31.11], [-5.13, 9.65, 29.33], [-3.34, 8.49, 53.95], [-3.23, 6.39, 52.17], [-3.34, 8.49, 50.4], [-3.24, 6.41, 46.98], [-3.34, 8.51, 45.2], [-3.24, 6.41, 43.42], [-3.35, 8.5, 39.92], [-3.24, 6.4, 38.13], [-3.35, 8.5, 36.35], [-3.19, 6.45, 32.84], [-3.34, 8.53, 31.07], [-3.21, 6.45, 29.25], [-1.45, 5.31, 53.95], [-1.35, 3.21, 52.17], [-1.45, 5.31, 50.4], [-1.35, 3.23, 46.98], [-1.46, 5.33, 45.2], [-1.35, 3.23, 43.42], [-1.46, 5.32, 39.92], [-1.36, 3.23, 38.13], [-1.46, 5.33, 36.35], [-1.33, 3.25, 32.82], [-1.43, 5.38, 31.04], [-1.28, 3.23, 29.36], [0.44, 2.13, 53.95], [-10.26, 6.39, 52.17], [0.44, 2.13, 50.4], [-10.26, 6.41, 46.98], [0.43, 2.15, 45.2], [-10.26, 6.41, 43.42], [0.43, 2.15, 39.92], [-10.26, 6.4, 38.13], [0.43, 2.15, 36.35], [-10.24, 6.41, 32.88], [0.49, 2.13, 31.1], [-10.22, 6.4, 29.29], [-3.08, 2.13, 53.95], [0.28, 6.39, 52.17], [-3.08, 2.13, 50.4], [0.27, 6.41, 46.98], [-3.08, 2.15, 45.2], [0.27, 6.41, 43.42], [-3.08, 2.15, 39.92], [0.27, 6.4, 38.13], [-3.08, 2.15, 36.35], [0.3, 6.42, 32.85], [-3.04, 2.12, 31.05], [0.32, 6.4, 29.24], [2.06, 5.31, 53.95], [-8.63, 9.57, 52.17], [2.06, 5.31, 50.4], [-8.64, 9.58, 46.98], [2.05, 5.33, 45.2], [-8.64, 9.58, 43.42], [2.05, 5.32, 39.92], [-8.64, 9.58, 38.13], [2.05, 5.33, 36.35], [-8.61, 9.6, 32.88], [2.08, 5.34, 31.08], [-8.58, 9.58, 29.33]], "largest_force_eV_per_A": 0.076}, "run_times": ["structure search with the learned potential PET-MAD and D3 (261 atoms): 653 s on 16 vCPUs (AMD EPYC).", "r²SCAN+rVV10 potentials and edges of a bulk crystal in our DFT code, 2 runs (6 to 11 atoms): 4 to 5 s each on 16 vCPUs (AMD EPYC).", "HSE06 band edges of a bulk crystal in our DFT code, 2 runs (6 to 11 atoms): 7 to 31 s each on 16 vCPUs (AMD EPYC, Intel Xeon).", "r²SCAN+rVV10 relaxation of a slab in our DFT code, 3 runs (96 to 261 atoms): 40 to 1,766 s each on 16 vCPUs (AMD EPYC, Intel Xeon).", "r²SCAN+rVV10 single point of a slab in our DFT code, 3 runs (96 to 261 atoms): 49 to 563 s each on 16 vCPUs (AMD EPYC)."]}